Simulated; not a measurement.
{"series": "Ir clusters on bare Ge(100), with buckled dimers (p(2×2))", "what_changes": "the number of atoms", "about": "These values are gathered from the members' own records, and the series may have further members that aren't given here. A pair of members is compared in the methods that have both. The methods disagree on it if two put it in opposite orders, each by more than any stated margin, and it's otherwise too close to tell if one is within that margin. Signs are counted likewise. A percentage is null where the mean size is within the margin. Agreement between methods doesn't show that they're right.", "quantities": [{"quantity": "energy per atom over the bulk metal, in eV", "methods_and_checks": ["Slab DFT in our DFT code, on the lowest flat and heaped clusters that a search with learned potentials and DFT found. Each semilocal method relaxed those, and any hybrid's or VASP's values are single points. A positive binding is a gain. One that breaks or much stretches a bond of the slab counts as reacted, and is used only where no other was found, or where most clusters react. A cluster is heaped if an atom sits on top of others, or stands over 1.2 Å above one and clearly further from the slab, so an upright one counts. Any other is called flat, and can be tilted, puckered or even three-dimensional. Either may be a saddle. This method missed our own marks against measurements. In r²SCAN+rVV10, dimers' binding on metals had a median error of 47% (0.09 eV; always guessing the measured median gives 34%), too strong in 6 of 14, with the right sign in 10 of 11 changes over 0.1 eV. Lone atoms' binding, nearly all on metals, had a median error of 26% (0.53 eV; always guessing the measured median gives 15%), too strong in 21 of 26, with the right sign in 48 of 62 changes over 0.1 eV. Whether the flat cluster of six is the lower gave the observed wetting in 50 of 59 pairs, and wrongly said 'wets' in 9 and 'does not wet' in 0, while guessing that metals alone are wetted gets 50. No nitride, silica or passivated face was among these. The search can miss a form's lowest cluster, and the slab, its mesh or a sheet's cell can be too small. A search of twice the effort from another seed, on 25 random pairs whose surface mostly stays intact, ended over 0.1 eV lower for 8 of 129 structures and as much higher for 1 (by at most 1.2 eV, or 11% of that one's binding against free atoms). It found 6 forms that the first hadn't, and missed 3. With a denser mesh (and a metal one layer thicker) or a wider sheet, the binding per atom of 12 clusters of four against free atoms moved by at most 0.09 eV (2%). Heaped less flat moved by at most 0.11 eV (10% of its mean size), but for one case whose new search missed the lowest heap, by 2.0 eV."], "members": [{"member": "2 atoms", "note": "The surface reacts, and a lower structure may well have been missed.", "r²SCAN+rVV10": 0.72, "PBEsol": 0.52, "rev-vdW-DF2": 0.5}, {"member": "3 atoms", "note": "The cluster that the energies use lies wholly beneath the slab's top layer, so they say nothing of how the metal binds to this surface or wets it. In rev-vdW-DF2 a structure is from another search. The surface reacts, and a lower structure may well have been missed.", "r²SCAN+rVV10": 0.29, "PBEsol": 0.14, "rev-vdW-DF2": 0.15}], "agreement": {"margin": 0.04, "all methods": {"on_each_member's_sign": {"agree": 2, "disagree": 0}, "on_each_pair's_order": {"agree": 1, "disagree": 0}}, "PBEsol against r²SCAN+rVV10": {"on_each_member's_sign": {"agree": 2, "disagree": 0}, "on_each_pair's_order": {"agree": 1, "disagree": 0}, "mean_difference": -0.175, "mean_absolute_difference_as_percent_of_the_mean_size": 34.7, "mean_absolute_difference_in_changes_between_members_as_percent_of_their_mean_size": 11.6}, "rev-vdW-DF2 against r²SCAN+rVV10": {"on_each_member's_sign": {"agree": 2, "disagree": 0}, "on_each_pair's_order": {"agree": 1, "disagree": 0}, "mean_difference": -0.18, "mean_absolute_difference_as_percent_of_the_mean_size": 35.6, "mean_absolute_difference_in_changes_between_members_as_percent_of_their_mean_size": 18.6}}}]}